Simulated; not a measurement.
{"film": "amorphous In–Ga–Zn oxide (In:Ga:Zn = 5:1:6)", "defect": "one added F", "series": "Added F atoms in amorphous In–Ga–Zn oxide (In:Ga:Zn = 5:1:6), from site to site", "method": "Plane-wave PAW DFT in our DFT code, at the one k-point (¼, ¼, ¼) and at the film's own fixed lattice. r²SCAN found the structures, with the middle of a smooth cutoff at 330 eV in the searches and then at 540 eV. HSE06, DD-PBE0 and HISS are single points at those structures, at 510 eV. DD-PBE0 has 1/ε∞ = 0.256 of exact exchange, by the film's calculated ε∞, and HISS is a double range-separated hybrid. An even number of electrons was relaxed without spin, and then tested for a lower magnetic state in r²SCAN, but not in the hybrids. \"HSE06, relaxed\" is no single point, but has each structure converged again in HSE06. At each charge DFT relaxed starting structures about the site. Where a first round of those gave a form of the wanted sort, with an even number of electrons, a learned potential proposed more. The lowest form of that sort was taken, which needn't be the lowest in the cell. Where hops were searched, it then settled, step by step, into any lower minimum that it reaches with its charge kept, either over less than 0.2 eV or, if that minimum is no hop away, by a way no higher than its lowest hop. The film wasn't annealed about it. Only the ion F⁻ was searched, between the film's atoms or in the place of an O that it pushes out. The first starts lay within about 3.5 Å of the chosen O, and were followed wherever they relaxed to. A hop moves the defect by over 1.5 Å, or changes which anions are bonded to each other. It keeps its charge all the way, and in r²SCAN has a barrier back of at least 0.15 eV. Ways on which the charge leaves for a band weren't aimed at, and don't count. A move of under 2.5 Å counts only if the ion both loses a metal and gains one. Changing places with an O was hardly searched. A hop may only cross the void that it's in, and leaving that can take several times as much, so the lowest doesn't show how mobile it is. A hop's barrier is r²SCAN's highest saddle over the start, with no zero-point energy or correction for images. Where it has several, those within 0.1 eV of that one were tested too, and some lower ones, as where its prefactor is large. Its rate adds the waiting time over any of them that lengthens the wait by a quarter or more in some method. An untested one may still be the slowest. A rate is along that one way, and counts no time in any minimum but the start. A hop's end may fall further. A single hop may be undone, so these aren't the activation energies of diffusion. Climbing-image nudged elastic bands (NEBs) ran towards the likeliest neighbouring minima. A saddle was sought at each hump, and any that converged was relaxed down both sides, until saddles, or NEBs with no hump, joined the two ends, or a few rounds had run. The lowest hops found are given, with each sort of end in turn. Rates are from harmonic transition-state theory with quantum modes and no thermal expansion, times Skodje and Truhlar's tunnelling factor for a parabolic barrier. A prefactor is one saddle's rate divided by exp(−barrier/kT), so it includes the zero-point energy, which the barrier leaves out. Every method's rate has r²SCAN's prefactor, in which any other mode within 15 cm⁻¹ of zero counts as 15. The modes are the whole cell's, at the lower cutoff. Structures and charges are r²SCAN's. A way that was still unjoined after a few rounds of NEBs was dropped, unless those put it under every joined hop, in which case more were run. In, Ga and Zn count as bonded to O, F or N within 2.65, 2.35 and 2.5 Å, and to Cl within 0.35 more. Two anions are bonded within 2.1 Å, or 2.3 with Cl. A metal's count of O leaves out an added O₂. Its bond to O is broken or made if it passes that length by 0.15 Å on both sides.", "film's_making": "The film is modelled by 7 cubic, periodic and stoichiometric cells of 162 atoms, with no surface and no hydrogen of their own. A learned potential cooled each from a melt, at 10 K/ps from 1,900 to 700 K, at no pressure. 1 more of this film's cells was dropped for beginning to crystallise. r²SCAN relaxed the cells to zero pressure, though a cube keeps a shear stress of about 1 GPa, and aged them: it put a vacancy (neutral, and +2) or a proton at each O, or a hydride beside each metal atom, relaxed, undid that and relaxed again, and kept any form that was over 0.04 eV lower with no O–O or metal–metal bond. A wider search can still find lower ones. A sputtered or ALD film isn't made so, and its structure may differ.", "known_errors": "At 14 sites of seven such defects in two compositions, r²SCAN's search was repeated with about twice the starts and paths. Two, of F and Cl in an O's place, found lower starts and hadn't ended. Of the others' 14 lowest barriers, eight stayed within 0.05 eV, and six fell, by 3 to 23%, so a lower hop is often missed. Converged again in cells four times as large, in r²SCAN at the lower cutoff, 13 barriers moved by 0.06 eV (root mean square; 4% of their mean), and one of them by about 20%. Another, which moves 26 atoms, didn't converge there. At the same structures, 94 r²SCAN barriers, none of them O₂'s, differed in VASP by 0.05 eV (root mean square; 4% of their mean), and the oxide ion's by 9%. Against the RPA at the same structures, 131 barriers of F, Cl, N₂ and the oxide ion differed by 8% in r²SCAN, 4% in HSE06, 5% in DD-PBE0 and 14% in HISS (root mean squares, over their mean of 1.3 eV). These defects' prefactors weren't tested, and nor was the harmonic approximation.", "lab_check": "We know of no measured barrier or rate that is surely this defect's, so these values are unchecked.", "cell": {"atoms": "In30 Ga6 Zn36 O90", "side_Å": 12.75, "film's_density_g/cm³": 6.14}, "site": "cell 4, site 151, an O that was chosen at random, apart from its cell's others", "charges": [{"charge": "−1", "start": {"it_is": "a fluoride ion", "its_anions": [{"atom": "F", "its_metals_(and_how_many_O_each_has)": "Ga at 2.02 Å (4 O), In at 2.32 Å (5 O), Zn at 2.46 Å (4 O)", "Bader_charge_e": -0.81}]}, "search": "21 relaxations at neighbouring places, 22 NEBs and 26 saddles, some of which may be the same", "hops": [{"hop": "F moves to another place", "its_move_Å": 2.08, "its_metals": {"kept": "none", "lost": "InGaZn", "gained": "InZn2"}, "saddles_on_the_way": 2, "film's_change": {"furthest_move": "F by 2.08 Å", "move_over_0.5_Å": "1 F, 4 O and 1 In", "bonds_broken": "3 In–O and 2 Zn–O", "bonds_made": "2 In–O and 1 Zn–O"}, "saddle": {"its_unstable_mode_moves_most": "O", "its_anions": [{"atom": "F", "its_metals_(and_how_many_O_each_has)": "Zn at 2.17 Å (3 O), Zn at 2.22 Å (4 O), In at 2.36 Å (4 O)", "Bader_charge_e": -0.82}], "moving_O's_metals": "Zn at 1.88 Å (4 O), In at 2.04 Å (4 O), In at 2.11 Å (6 O)", "atoms_within_3.5_Å_of_the_moving_O_xyz": "O 0.00 0.00 0.00; Zn -0.97 1.51 -0.56; In -0.82 -1.81 -0.45; In 0.98 1.09 1.51; F -2.69 -0.55 0.23; O 0.49 2.75 0.13; O 2.74 0.88 0.23; O -0.67 -1.43 -2.50; O 0.74 -2.84 0.41; O -0.87 1.32 2.53; Zn -1.99 -0.18 2.25; O -1.81 1.68 -2.28; In 2.76 0.75 -1.82; O 1.93 -0.36 2.78", "imaginary_wavenumber_cm⁻¹": 50}, "end": {"it_is": "a fluoride ion", "its_anions": [{"atom": "F", "its_metals_(and_how_many_O_each_has)": "Zn at 2.10 Å (3 O), In at 2.16 Å (4 O), Zn at 2.25 Å (4 O)", "Bader_charge_e": -0.81}]}, "end_over_the_start_eV": {"r²SCAN": 0.63, "HSE06": 0.67, "DD-PBE0": 0.67, "HISS": 0.71, "HSE06, relaxed": 0.67}, "barrier_eV": {"r²SCAN": 0.82, "HSE06": 0.78, "DD-PBE0": 0.77, "HISS": 0.68, "HSE06, relaxed": 0.78}, "barrier's_range_across_methods": {"eV": 0.14, "percent_of_their_mean": 19}, "zero-point_change_eV": 0.04, "rates": {"100 °C": {"prefactor_THz": 1.1, "log10_of_the_rate_per_second": {"r²SCAN": 1.0, "HSE06": 1.6, "DD-PBE0": 1.7, "HISS": 2.9, "HSE06, relaxed": 1.5}, "range_in_decades": 1.9}, "250 °C": {"prefactor_THz": 1.4, "log10_of_the_rate_per_second": {"r²SCAN": 4.3, "HSE06": 4.7, "DD-PBE0": 4.7, "HISS": 5.6, "HSE06, relaxed": 4.6}, "range_in_decades": 1.4}, "400 °C": {"prefactor_THz": 1.5, "log10_of_the_rate_per_second": {"r²SCAN": 6.1, "HSE06": 6.4, "DD-PBE0": 6.4, "HISS": 7.1, "HSE06, relaxed": 6.4}, "range_in_decades": 1.1}}, "notes": ["In HISS there is little or no barrier back, so the end wouldn't last."]}, {"hop": "F moves to another place", "its_move_Å": 4.94, "its_metals": {"kept": "none", "lost": "InGaZn", "gained": "InGaZn"}, "saddles_on_the_way": 4, "film's_change": {"furthest_move": "F by 4.94 Å", "move_over_0.5_Å": "1 F and 3 O", "bonds_broken": "1 In–O and 1 Zn–O", "bonds_made": "1 In–O and 1 Zn–O"}, "saddle": {"its_unstable_mode_moves_most": "F", "its_anions": [{"atom": "F", "its_metals_(and_how_many_O_each_has)": "Ga at 1.98 Å (4 O), In at 2.13 Å (4 O), Zn at 2.26 Å (4 O)", "Bader_charge_e": -0.8}], "atoms_within_3.5_Å_of_the_moving_F_xyz": "F 0.00 0.00 0.00; Ga 1.60 0.95 -0.69; In -0.06 0.81 1.97; Zn 0.04 -1.83 -1.32; O 0.81 2.27 0.59; O 1.18 0.03 -2.21; O -0.18 -2.49 0.49; Zn -1.92 -1.60 0.70; O -1.88 -1.40 -1.36; O -1.87 -0.19 2.15; O 3.02 0.28 0.25; Zn -2.13 0.21 -2.37; O 1.45 -0.17 2.93", "imaginary_wavenumber_cm⁻¹": 74}, "end": {"it_is": "a fluoride ion", "its_anions": [{"atom": "F", "its_metals_(and_how_many_O_each_has)": "Ga at 2.05 Å (4 O), Zn at 2.23 Å (4 O), In at 2.30 Å (4 O)", "Bader_charge_e": -0.82}]}, "end_over_the_start_eV": {"r²SCAN": 0.9, "HSE06": 0.89, "DD-PBE0": 0.88, "HISS": 0.89, "HSE06, relaxed": 0.88}, "barrier_eV": {"r²SCAN": 1.29, "HSE06": 1.28, "DD-PBE0": 1.28, "HISS": 1.28, "HSE06, relaxed": 1.29}, "barrier's_range_across_methods": {"eV": 0.02, "percent_of_their_mean": 1}, "zero-point_change_eV": 0.03, "other_saddles_that_slow_it": [{"over_r²SCAN's_highest_eV": {"r²SCAN": -0.03, "HSE06": 0.02, "DD-PBE0": 0.02, "HISS": 0.09}, "imaginary_wavenumber_cm⁻¹": 63, "zero-point_change_eV": 0.01, "prefactor_THz": {"100 °C": 1.2, "250 °C": 1.3, "400 °C": 1.3}}], "rates": {"100 °C": {"prefactor_THz": 0.54, "log10_of_the_rate_per_second": {"r²SCAN": -5.8, "HSE06": -5.8, "DD-PBE0": -5.8, "HISS": -6.4, "HSE06, relaxed": -5.9}, "range_in_decades": 0.6}, "250 °C": {"prefactor_THz": 0.63, "log10_of_the_rate_per_second": {"r²SCAN": -0.8, "HSE06": -0.8, "DD-PBE0": -0.8, "HISS": -1.2, "HSE06, relaxed": -0.8}, "range_in_decades": 0.4}, "400 °C": {"prefactor_THz": 0.67, "log10_of_the_rate_per_second": {"r²SCAN": 2.0, "HSE06": 2.0, "DD-PBE0": 2.0, "HISS": 1.7, "HSE06, relaxed": 2.0}, "range_in_decades": 0.3}}, "notes": ["Its rates count the other saddle given too, while the barrier and the prefactor beside them are those of r²SCAN's highest alone. A height over it is from single points at both saddles, as the search left them, with spin tested only at a narrow gap. Relaxed HSE06 takes HSE06's."]}], "barriers_of_the_other_hops_that_were_found,_in_r²SCAN_at_the_lower_cutoff_eV": [1.68, 1.75, 1.8, 2.18, 2.45]}], "note_on_the_runs": "A run of rough relaxations has up to four, with the time of all and the steps of the longest.", "run_times": ["rough r²SCAN relaxations of a search, in our DFT code, 6 runs (163 atoms): 217 to 1,547 s each on 4 vCPUs (AMD EPYC, Intel Xeon).", "rough r²SCAN bands, with their saddles and descents, in our DFT code, 22 runs (163 atoms): 729 to 6,162 s each on 4 vCPUs (AMD EPYC, Intel Xeon).", "r²SCAN saddle search and single point, in our DFT code, 2 runs (163 atoms): 259 to 277 s each on 8 vCPUs (AMD EPYC).", "single points in HSE06, DD-PBE0, HISS, with the search for lower states, in our DFT code, 4 runs (163 atoms): 41 to 44 s each on one H100.", "HSE06 saddle search and single point, in our DFT code, 2 runs (163 atoms): 30 to 75 s each on one H100.", "r²SCAN relaxation and single point, in our DFT code, 2 runs (163 atoms): 230 to 460 s each on 8 vCPUs (AMD EPYC, Intel Xeon).", "HSE06 relaxation and single point, in our DFT code, 2 runs (163 atoms): 25 to 26 s each on one H100.", "the whole cell's rough r²SCAN force constants, by finite differences, in our DFT code, 4 runs (163 atoms): 188 to 237 s each on one H100.", "single points in r²SCAN, HSE06, DD-PBE0, HISS, with the search for lower states, in our DFT code, 2 runs (163 atoms): 41 to 58 s each on one H100."]}